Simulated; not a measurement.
{"subject": "Diffusion of C as an interstitial along the coincidence interface of tetragonal WSi2(110) with Si-terminated 3C-SiC(111)", "series": ["Interstitials diffusing along the coincidence interface of tetragonal WSi2(110) with Si-terminated 3C-SiC(111), in which the moving element changes", "Diffusion of C as an interstitial along interfaces of WSi2 (C11b), in which the liner or cap changes"], "method": "Plane-wave PAW r²SCAN, at a cutoff of 390 eV, with no spin–orbit coupling, zero-point energy, tunnelling or entropy. The periodic cell has 144 sites and one defect, 9.0 Å from its images. Its size is fixed, as are the atoms at its second interface, 13.6 Å away through the WSi2 and 10.5 Å on the other side. The perfect crystal's cell has 81 sites, and meshes that are about as dense. The perfect crystal's lowest form, and another that our calculation of its segregation found, were also relaxed in r²SCAN in a cell of 432 sites, where that method puts the other one lower. That changes its lowest energy by -0.09 eV in r²SCAN, -0.08 eV in PBEsol and -0.11 eV in RPBE, and the segregation energies count from there. The perfect crystal's barriers are still the smaller cell's. A learned potential proposed the defect's forms and the hops between them, some of several atoms at once, from 4.5 Å into the WSi2, where heights are negative, to 1.0 Å beyond the interface. The guest wasn't tried on the sites of the SiC or inside that, where it may lie lower. An optimiser of ours then relaxed on r²SCAN's forces the forms that might be lowest, and the forms and saddles of the lowest routes, aiming at 0.03 eV/Å, on 6 k-points and with a Gaussian smearing of 0.25 eV. Those runs had no spin. Hops in which atoms pass from site to site in a ring round the cell, or that take an antisite about half its width from the rest of the defect, were left out. Each relaxed hop was traced from end to end, in steps that move no atom by more than about 1 Å, so a short one may have no points but its ends and its top. No frequencies were calculated. Each energy is a single point on 35 k-points, with a search for lower electronic states, extrapolated from a smearing of 0.15 eV. There the program solves a few k-points and interpolates to the rest, and the search's trials take a coarser mesh. The other methods are such single points on r²SCAN's deciding structures, on 35 k-points, scaled to their own volume of WSi2: PBEsol (390 eV, lengths × 0.9988) and RPBE (390 eV, lengths × 1.011). Lengths, charges and moments are r²SCAN's. A route is a chain of hops that carries C on without end, at least partly along the named direction, and its migration barrier is its highest point over that defect's lowest form. Each migration barrier counts from the lowest state in its own cell, so where the interface binds the mover it can have a higher one than the crystal and still carry more.", "known_errors": "In random cases without a gap, a second search, twice as hard and on another potential, changed the easiest direction's value by 0.03 eV on average (2% of the mean value), and by over 0.1 eV in 4 of 32, and the other direction's by 0.02 eV on average (1% of the mean value), and by over 0.1 eV in 3 of 32. In tests, mostly of metals' grain boundaries, a new search in a cell of about twice the area changed the easiest direction's value by 0.15 eV on average (8% of the mean value), and by over 0.1 eV in 7 of 12, and the other direction's by 0.13 eV on average (6% of the mean value), and by over 0.1 eV in 3 of 11. One ordered boundary or interface at 0 K isn't a real one, which is more disordered and has many routes. In MoSi2 and WSi2 a defect's energy can converge slowly with the cell's size. So a weak binding's sign may differ at a lower coverage. ", "lab_check": "This sort missed its lab check, of activation energies along wires' interfaces. Differences between liners or caps were off by 0.39 eV, or 128% of their measured size. Real liners and caps are often amorphous, and ours are crystals.", "clean_interface": {"method": "r²SCAN", "surface_cells_of_wire_and_partner": [4, 9], "angle_between_their_shortest_lattice_vectors_deg": 0.2, "wire_strain_percent": 0, "partner_principal_strains_percent": [-1.7, -2.5], "wire_thickness_A": 13.6, "partner_thickness_A": 10.5, "wire_atoms_in_a_full_layer": 12, "wire_atoms_added_at_the_interface": 0, "wires_outer_layers": [{"atoms": 12, "spacing_from_the_partners_first_layer_A": 2.44}], "pairs_across_the_interface": {"Si-C": {"shortest_A": 3.12}, "Si-Si": {"shortest_A": 2.34, "within_2.66_A": {"pairs_per_nm2": 2.8, "mean_A": 2.35}}, "W-C": {"shortest_A": 3.35}, "W-Si": {"shortest_A": 2.52, "within_3.28_A": {"pairs_per_nm2": 9.9, "mean_A": 2.79}}}, "work_of_separation_J_m2": 3.45, "work_of_parting_one_layer_within_the_wire_J_m2": 3.96, "found_by": "learned potentials' searches over translations and the number of the wire's formula units, with the lowest forms relaxed in r²SCAN. The orientation and termination were chosen, and the interface was kept sharp."}, "in_the_perfect_crystal": [{"defect": "C as an interstitial", "searched": {"PET-MAD": {"starts": 34, "forms": 4, "paths": 92}, "r²SCAN": {"forms": 3, "paths": 1, "further_tops_looked_at": 12}}, "forms": [{"form": "A", "C": {"neighbours_A": {"Si": [1.83, 1.83, 1.95], "W": [2.01, 2.19]}, "next_atom_beyond_those_A": 2.47, "Voronoi_volume_A3": 8.4, "Bader_charge_e": -2.63}, "over_the_lowest_form_eV": {"r²SCAN": 0.0}}, {"form": "B", "C": {"neighbours_A": {"Si": [1.76, 1.76], "W": [1.98]}, "next_atom_beyond_those_A": 2.31, "Voronoi_volume_A3": 9.7, "Bader_charge_e": -2.37}, "over_the_lowest_form_eV": {"r²SCAN": 0.55}}], "main_hops": [{"hop": 1, "between_forms": ["A", "B"], "atoms_that_move_A": [["C", 1.69]], "C_at_the_top": {"neighbours_A": {"Si": [1.74, 1.9], "W": [1.95, 2.14]}, "next_atom_beyond_those_A": 2.66, "Voronoi_volume_A3": 9.6, "Bader_charge_e": -2.12}, "top_over_its_two_ends_eV": {"r²SCAN": [0.88, 0.33]}, "top_over_the_lowest_form_eV": {"r²SCAN": 0.88}}], "lowest_route_in_any_direction": {"hops_in_a_repeat": 4, "repeat_A": 3.21, "highest_hop": 1, "migration_barrier_eV": {"r²SCAN": 0.88, "PBEsol": 0.92, "RPBE": 0.8}}}], "at_the_interface": [{"defect": "C as an interstitial", "searched": {"PET-MAD": {"starts": 186, "forms": 57, "paths": 85}, "r²SCAN": {"forms": 7, "paths": 7, "further_tops_looked_at": 4}}, "forms": [{"form": "A", "C": {"height_A": -0.44, "neighbours_A": {"Si": [1.81, 1.82, 1.83]}, "next_atom_beyond_those_A": 2.38, "Voronoi_volume_A3": 10.6, "Bader_charge_e": -2.61}, "over_the_lowest_form_eV": {"r²SCAN": 0.0}}, {"form": "B", "C": {"height_A": -0.44, "neighbours_A": {"Si": [1.8, 1.82, 1.82]}, "next_atom_beyond_those_A": 2.37, "Voronoi_volume_A3": 10.6, "Bader_charge_e": -2.61}, "over_the_lowest_form_eV": {"r²SCAN": 0.09}}, {"form": "C", "C": {"height_A": -0.32, "neighbours_A": {"Si": [1.79, 1.9, 1.9]}, "next_atom_beyond_those_A": 2.41, "Voronoi_volume_A3": 10.1, "Bader_charge_e": -2.57}, "over_the_lowest_form_eV": {"r²SCAN": 0.12}}, {"form": "D", "C": {"height_A": -0.33, "neighbours_A": {"Si": [1.79, 1.82, 1.83]}, "next_atom_beyond_those_A": 2.4, "Voronoi_volume_A3": 10.7, "Bader_charge_e": -2.59}, "over_the_lowest_form_eV": {"r²SCAN": 0.57}}, {"form": "E", "C": {"height_A": -0.2, "neighbours_A": {"Si": [1.8, 1.85, 1.93]}, "next_atom_beyond_those_A": 2.47, "Voronoi_volume_A3": 10.0, "Bader_charge_e": -2.55}, "over_the_lowest_form_eV": {"r²SCAN": 0.58}}, {"form": "F", "C": {"height_A": -0.44, "neighbours_A": {"Si": [1.77, 1.86, 1.88]}, "next_atom_beyond_those_A": 2.36, "Voronoi_volume_A3": 10.1, "Bader_charge_e": -2.6}, "atoms_between_sites": ["C", "Si"], "host_atoms_well_off_their_sites": 1, "over_the_lowest_form_eV": {"r²SCAN": 0.92}}], "main_hops": [{"hop": 1, "between_forms": ["D", "C"], "atoms_that_move_A": [["C", 2.34]], "C_at_the_top": {"height_A": -0.26, "neighbours_A": {"Si": [1.82, 1.84, 2.11], "W": [1.97]}, "next_atom_beyond_those_A": 2.64, "Voronoi_volume_A3": 10.0, "Bader_charge_e": -2.2}, "top": "A saddle that converged only to 0.10 eV/Å.", "top_over_its_two_ends_eV": {"r²SCAN": [1.19, 1.64]}, "top_over_the_lowest_form_eV": {"r²SCAN": 1.76}}, {"hop": 2, "between_forms": ["B", "E"], "atoms_that_move_A": [["C", 2.35]], "C_at_the_top": {"height_A": -0.17, "neighbours_A": {"Si": [1.84, 1.86, 2.04], "W": [2.05]}, "next_atom_beyond_those_A": 2.38, "Voronoi_volume_A3": 9.7, "Bader_charge_e": -2.32}, "top_over_its_two_ends_eV": {"r²SCAN": [1.79, 1.3]}, "top_over_the_lowest_form_eV": {"r²SCAN": 1.88}}, {"hop": 3, "between_forms": ["D", "F"], "atoms_that_move_A": [["C", 2.49]], "C_at_the_top": {"height_A": -0.2, "neighbours_A": {"Si": [1.91, 1.99, 2.05, 2.09], "W": [2.01]}, "next_atom_beyond_those_A": 2.49, "Voronoi_volume_A3": 9.5, "Bader_charge_e": -2.46}, "top_over_its_two_ends_eV": {"r²SCAN": [1.73, 1.38]}, "top_over_the_lowest_form_eV": {"r²SCAN": 2.3}}, {"hop": 4, "between_forms": ["B", "F"], "atoms_that_move_A": [["C", 2.53]], "C_at_the_top": {"height_A": -0.2, "neighbours_A": {"Si": [1.89, 1.99, 2.0, 2.22], "W": [1.98]}, "next_atom_beyond_those_A": 2.51, "Voronoi_volume_A3": 9.5, "Bader_charge_e": -2.41}, "top_over_its_two_ends_eV": {"r²SCAN": [2.22, 1.39]}, "top_over_the_lowest_form_eV": {"r²SCAN": 2.31}}], "lowest_route_along_[-111]": {"hops_in_a_repeat": 5, "repeat_A": {"[-111]": 4.46, "the normal to [-111]": 7.85}, "highest_hop": 4, "migration_barrier_eV": {"r²SCAN": 2.31, "PBEsol": 1.96, "RPBE": 2.05}}, "lowest_route_along_the_normal_to_[-111]": {"hops_in_a_repeat": 5, "repeat_A": {"[-111]": 4.46, "the normal to [-111]": 7.85}, "highest_hop": 4, "migration_barrier_eV": {"r²SCAN": 2.31, "PBEsol": 1.96, "RPBE": 2.05}}}], "result": {"in the perfect crystal": {"migration_barrier_eV": {"r²SCAN": 0.88, "PBEsol": 0.92, "RPBE": 0.8}}, "along [-111]": {"migration_barrier_eV": {"r²SCAN": 2.31, "PBEsol": 1.96, "RPBE": 2.05}}, "along the normal to [-111]": {"migration_barrier_eV": {"r²SCAN": 2.31, "PBEsol": 1.96, "RPBE": 2.05}}, "segregation_energy_eV_negative_if_bound": {"r²SCAN": -4.63, "PBEsol": -3.92, "RPBE": -3.93}, "easiest_top_over_the_lowest_state_in_the_perfect_crystal_eV": {"r²SCAN": -2.32, "PBEsol": -1.97, "RPBE": -1.88}, "easiest_direction_less_the_perfect_crystal_eV": {"r²SCAN": 1.42, "PBEsol": 1.03, "RPBE": 1.25}, "agreement": "The methods agree on the sign. In r²SCAN, PBEsol and RPBE the migration barrier is higher along the interface. They span 0.39 eV, or 27% of the largest.", "with_the_segregation_energy_counted": {"about": "That difference plus the segregation energy is the change in the activation energy of the flux that this defect carries, while it's dilute and in equilibrium with the perfect crystal. A strongly bound one soon fills its sites, and then gains less. Another defect may carry more.", "easiest_direction_less_the_perfect_crystal_eV": {"r²SCAN": -3.2, "PBEsol": -2.89, "RPBE": -2.68}, "agreement": "The methods agree on the sign. In r²SCAN, PBEsol and RPBE that flux has a lower activation energy along the interface. They span 0.52 eV, or 16% of the largest."}, "log10_rates": {"about": "The common logarithm of (kT/h) exp(−E/kT), per second, with that migration barrier as E. The prefactor is assumed, and entropies and correlation are left out, so it may be off by a few powers of ten. It's for a defect that is already there.", "at_100_C": {"easiest direction": {"r²SCAN": -18.3, "PBEsol": -13.6, "RPBE": -14.8, "spread": 4.7}, "perfect crystal": {"r²SCAN": 1.0, "PBEsol": 0.5, "RPBE": 2.1, "spread": 1.6}}, "at_400_C": {"easiest direction": {"r²SCAN": -4.1, "PBEsol": -1.5, "RPBE": -2.2, "spread": 2.6}, "perfect crystal": {"r²SCAN": 6.6, "PBEsol": 6.3, "RPBE": 7.2, "spread": 0.9}}}}, "structures": {"of": "C as an interstitial, at the interface, relaxed in r²SCAN", "cell_A": [[9.0288, 0.0, 0.0], [4.4595, 7.8506, 0.0], [-0.4558, -0.2653, 24.1476]], "interface_at_z_A": 12.07, "symbols": "W Si Si W Si Si W Si Si W Si Si Si Si Si Si Si Si Si Si Si C C C C C C C C C W Si Si W Si Si W Si Si W Si Si W Si Si W Si Si W Si Si W Si Si W Si Si W Si Si W Si Si W Si Si W Si Si W Si Si W Si Si W Si Si W Si Si W Si Si W Si Si W Si Si Si Si Si Si Si Si Si Si Si C C C C C C C C C Si Si Si Si Si Si Si Si Si C C C C C C C C C Si Si Si Si Si Si Si Si Si C C C C C C C C C C", "lowest_form_A": [[4.33, 6.92, 23.63], [2.11, 0.34, 23.69], [8.91, 1.68, 23.25], [8.86, 6.91, 23.81], [6.67, 0.38, 23.74], [4.36, 1.64, 23.59], [2.11, 2.98, 23.67], [4.37, 4.3, 23.32], [11.08, 5.6, 23.59], [6.63, 2.96, 23.63], [8.84, 4.28, 23.69], [6.62, 5.6, 23.7], [4.47, 2.59, 20.88], [2.95, -0.04, 21.0], [5.92, 5.2, 20.88], [1.47, 2.6, 20.88], [-0.06, -0.04, 20.83], [2.94, 5.22, 20.88], [7.45, 2.58, 20.83], [5.97, -0.03, 20.99], [8.93, 5.2, 21.0], [2.96, 1.75, 21.63], [5.84, 6.93, 21.57], [4.42, 4.32, 21.44], [8.98, 1.72, 21.37], [11.99, 6.95, 21.57], [10.49, 4.32, 21.63], [5.99, 1.76, 21.57], [8.92, 6.94, 21.58], [7.39, 4.27, 21.57], [5.97, 5.2, 1.78], [8.21, 6.51, 1.8], [5.92, 7.82, 1.74], [10.48, 5.2, 1.79], [3.72, 6.5, 1.72], [10.47, 7.82, 1.8], [3.74, 1.28, 1.79], [5.99, 2.6, 1.72], [3.71, 3.89, 1.68], [8.26, 1.28, 1.8], [1.48, 2.59, 1.69], [8.23, 3.86, 1.74], [7.14, 3.23, 4.02], [9.4, 4.54, 4.01], [7.11, 5.84, 4.01], [2.63, 3.24, 4.02], [4.88, 4.54, 4.0], [11.64, 5.85, 4.0], [9.37, 7.16, 4.04], [7.18, 0.63, 4.01], [4.89, 1.92, 4.01], [4.86, 7.16, 4.02], [2.65, 0.62, 4.01], [9.41, 1.92, 4.01], [8.31, 1.27, 6.28], [1.54, 2.58, 6.27], [8.29, 3.88, 6.28], [3.81, 1.26, 6.28], [6.05, 2.58, 6.28], [3.77, 3.88, 6.28], [10.54, 5.2, 6.26], [3.77, 6.51, 6.28], [6.07, -0.04, 6.28], [6.03, 5.19, 6.26], [8.29, 6.5, 6.28], [1.55, -0.04, 6.28], [4.91, 7.15, 8.5], [2.69, 0.64, 8.56], [9.47, 1.9, 8.58], [9.44, 7.17, 8.53], [7.23, 0.61, 8.6], [4.95, 1.92, 8.57], [2.69, 3.22, 8.49], [4.93, 4.53, 8.53], [11.7, 5.85, 8.54], [7.21, 3.23, 8.54], [9.47, 4.53, 8.52], [7.19, 5.85, 8.52], [6.1, 5.2, 10.68], [8.21, 6.72, 10.68], [1.55, -0.03, 10.8], [10.66, 5.18, 10.67], [3.84, 6.43, 10.8], [6.11, -0.05, 10.99], [3.82, 1.32, 10.8], [6.09, 2.6, 10.86], [3.8, 3.9, 10.75], [8.33, 1.2, 10.78], [1.61, 2.57, 11.14], [8.5, 3.67, 10.68], [8.77, 5.2, 13.44], [7.39, 2.54, 13.34], [5.9, -0.07, 13.37], [5.83, 5.2, 13.21], [4.32, 2.5, 13.26], [2.94, 0.06, 13.33], [2.73, 5.2, 13.24], [1.35, 2.6, 13.47], [-0.16, 0.03, 13.27], [7.29, 4.29, 14.01], [5.86, 1.69, 13.96], [8.85, 6.95, 14.01], [4.3, 4.3, 13.83], [2.86, 1.73, 14.09], [5.86, 6.98, 13.87], [10.31, 4.35, 14.04], [8.88, 1.72, 14.06], [11.88, 6.93, 13.96], [8.87, 6.95, 15.89], [7.35, 4.31, 15.88], [5.88, 1.7, 15.86], [5.87, 6.96, 15.81], [4.35, 4.32, 15.77], [2.89, 1.72, 15.93], [11.88, 6.94, 15.84], [10.38, 4.34, 15.9], [8.9, 1.71, 15.92], [7.37, 6.07, 16.5], [5.85, 3.45, 16.47], [4.4, 0.83, 16.54], [4.37, 6.06, 16.43], [2.87, 3.48, 16.5], [1.39, 0.83, 16.52], [10.38, 6.09, 16.53], [8.88, 3.46, 16.53], [7.39, 0.83, 16.5], [4.42, 0.82, 18.43], [7.4, 6.08, 18.4], [5.89, 3.45, 18.35], [1.42, 0.84, 18.39], [4.39, 6.07, 18.33], [2.91, 3.47, 18.37], [7.42, 0.83, 18.37], [10.39, 6.08, 18.42], [8.92, 3.46, 18.4], [2.91, -0.03, 19.08], [5.9, 5.2, 19.0], [4.41, 2.57, 19.01], [-0.09, -0.05, 18.96], [2.88, 5.21, 19.0], [1.42, 2.6, 19.01], [5.94, -0.03, 19.08], [8.9, 5.19, 19.08], [7.41, 2.58, 18.97], [8.48, 5.21, 11.63]], "top_of_the_easiest_route_A": [[4.33, 6.92, 23.63], [2.11, 0.34, 23.69], [8.91, 1.68, 23.25], [8.86, 6.91, 23.81], [6.67, 0.38, 23.74], [4.36, 1.64, 23.59], [2.11, 2.98, 23.67], [4.37, 4.3, 23.32], [11.08, 5.6, 23.59], [6.63, 2.96, 23.63], [8.84, 4.28, 23.69], [6.62, 5.6, 23.7], [4.47, 2.59, 20.88], [2.95, -0.04, 21.0], [5.92, 5.2, 20.88], [1.47, 2.6, 20.88], [-0.06, -0.04, 20.83], [2.94, 5.22, 20.88], [7.45, 2.58, 20.83], [5.97, -0.03, 20.99], [8.93, 5.2, 21.0], [2.96, 1.75, 21.63], [5.84, 6.93, 21.57], [4.42, 4.32, 21.44], [8.98, 1.72, 21.37], [11.99, 6.95, 21.57], [10.49, 4.32, 21.63], [5.99, 1.76, 21.57], [8.92, 6.94, 21.58], [7.39, 4.27, 21.57], [5.91, 5.2, 1.77], [8.16, 6.51, 1.8], [5.87, 7.83, 1.73], [10.43, 5.21, 1.79], [3.67, 6.51, 1.71], [10.42, 7.83, 1.8], [3.69, 1.28, 1.79], [5.94, 2.61, 1.71], [3.66, 3.89, 1.68], [8.21, 1.28, 1.8], [1.43, 2.6, 1.68], [8.18, 3.87, 1.74], [7.04, 3.24, 4.02], [9.3, 4.55, 4.0], [7.01, 5.85, 4.0], [2.53, 3.24, 4.02], [4.78, 4.55, 3.99], [11.53, 5.85, 4.01], [9.27, 7.17, 4.04], [7.08, 0.64, 4.01], [4.79, 1.93, 4.0], [4.76, 7.16, 4.02], [2.55, 0.63, 4.0], [9.31, 1.93, 4.01], [8.17, 1.28, 6.27], [1.39, 2.59, 6.27], [8.15, 3.89, 6.28], [3.65, 1.28, 6.26], [5.91, 2.59, 6.28], [3.62, 3.89, 6.27], [10.4, 5.2, 6.28], [3.62, 6.52, 6.26], [5.92, -0.03, 6.29], [5.88, 5.2, 6.26], [8.14, 6.52, 6.27], [1.4, -0.04, 6.25], [4.72, 7.16, 8.48], [2.48, 0.62, 8.47], [9.28, 1.93, 8.59], [9.26, 7.18, 8.52], [7.05, 0.64, 8.59], [4.74, 1.92, 8.53], [2.48, 3.25, 8.52], [4.73, 4.54, 8.5], [11.5, 5.87, 8.55], [7.01, 3.22, 8.55], [9.28, 4.56, 8.57], [7.0, 5.86, 8.51], [5.88, 5.2, 10.63], [8.06, 6.5, 10.75], [1.37, -0.06, 10.75], [10.37, 5.27, 10.83], [3.67, 6.49, 10.79], [6.0, -0.09, 10.87], [3.54, 1.21, 10.69], [6.05, 2.73, 10.91], [3.58, 3.89, 10.74], [8.19, 1.26, 10.78], [1.39, 2.56, 11.1], [8.2, 3.93, 10.8], [9.11, 5.24, 13.28], [7.59, 2.55, 13.35], [6.01, 0.08, 13.4], [5.99, 5.22, 13.15], [4.58, 2.5, 13.44], [3.04, 0.03, 13.3], [2.87, 5.2, 13.25], [1.52, 2.6, 13.45], [-0.04, 0.07, 13.24], [7.54, 4.36, 13.86], [6.11, 1.76, 14.15], [8.99, 6.99, 13.96], [4.47, 4.32, 13.83], [3.04, 1.72, 14.06], [5.96, 6.99, 13.85], [10.52, 4.33, 14.08], [9.06, 1.72, 14.08], [11.98, 6.97, 13.91], [8.98, 6.98, 15.86], [7.51, 4.36, 15.8], [6.04, 1.74, 15.97], [5.97, 6.98, 15.79], [4.47, 4.34, 15.78], [3.01, 1.72, 15.92], [11.98, 6.96, 15.84], [10.5, 4.34, 15.92], [9.03, 1.72, 15.93], [7.47, 6.1, 16.47], [5.99, 3.5, 16.47], [4.52, 0.85, 16.55], [4.47, 6.08, 16.42], [3.0, 3.48, 16.51], [1.51, 0.84, 16.52], [10.48, 6.1, 16.52], [8.99, 3.48, 16.52], [7.53, 0.83, 16.54], [4.49, 0.83, 18.43], [7.46, 6.09, 18.39], [5.97, 3.48, 18.35], [1.49, 0.84, 18.39], [4.45, 6.08, 18.33], [2.98, 3.47, 18.38], [7.49, 0.83, 18.4], [10.45, 6.1, 18.41], [8.98, 3.47, 18.39], [2.97, -0.02, 19.08], [5.95, 5.22, 18.99], [4.47, 2.58, 19.01], [-0.02, -0.04, 18.97], [2.94, 5.22, 19.0], [1.48, 2.6, 19.0], [6.0, -0.02, 19.08], [8.96, 5.2, 19.07], [7.46, 2.59, 18.97], [5.12, 1.4, 11.87]]}, "run_times": ["search for forms and paths on the learned potential PET-MAD (145 atoms): 1,976 s on 16 vCPUs (AMD EPYC).", "r²SCAN relaxations of forms, paths and saddles in the DFT code, 23 runs (82 to 145 atoms): 76 to 1,159 s each on 8 vCPUs (AMD EPYC, AMD EPYC 9755, Intel Xeon).", "search for forms and paths on the learned potential PET-MAD, 16 runs (82 to 145 atoms): 3 to 543 s each on 8 vCPUs (AMD EPYC, Intel Xeon).", "r²SCAN single point, with a search for lower electronic states, in the DFT code, 13 runs (145 to 433 atoms): 26 to 61 s each on one H100.", "PBEsol stresses of the perfect crystal, for its lattice, in the DFT code (3 atoms): 22 s on 16 vCPUs (AMD EPYC).", "PBEsol single point, with a search for lower electronic states, in the DFT code, 6 runs (145 to 433 atoms): 17 to 32 s each on one H100.", "RPBE stresses of the perfect crystal, for its lattice, in the DFT code (3 atoms): 25 s on 16 vCPUs (AMD EPYC).", "RPBE single point, with a search for lower electronic states, in the DFT code, 6 runs (145 to 433 atoms): 17 to 35 s each on one H100.", "r²SCAN single point, with a search for lower electronic states, in the DFT code (144 atoms): 33 s on one H200.", "PBEsol single point, with a search for lower electronic states, in the DFT code (144 atoms): 19 s on one H200.", "RPBE single point, with a search for lower electronic states, in the DFT code (144 atoms): 27 s on one H200.", "r²SCAN single point, with a search for lower electronic states, in the DFT code, 5 runs (81 to 82 atoms): 298 to 390 s each on 8 vCPUs (AMD EPYC, Intel Xeon).", "PBEsol single point, with a search for lower electronic states, in the DFT code, 4 runs (81 to 82 atoms): 93 to 498 s each on 8 vCPUs (AMD EPYC, Intel Xeon).", "RPBE single point, with a search for lower electronic states, in the DFT code, 4 runs (81 to 82 atoms): 140 to 310 s each on 8 vCPUs (AMD EPYC, Intel Xeon).", "r²SCAN relaxation (82 atoms): 100 s on 8 vCPUs (Intel Xeon).", "r²SCAN relaxation, 2 runs (433 atoms): 15 to 18 s each on one H100."]}